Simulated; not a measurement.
{"reaction": "Ni(C2H5)Cl + Zn(C2H5)2 → Ni(C2H5)2 + Zn(C2H5)Cl", "what": "Exchange of ligands in the gas: Cl on Ni changes places with C2H5 on the Zn of Zn(C2H5)2.", "about": "One reaction of two uncharged molecules in the gas. The first is a precursor for atomic layer or chemical vapour deposition, a fragment of one or the product of its earlier exchanges, and the other a co-reactant, etchant, by-product or radical that it may meet. Such reactions run where doses overlap, and are only analogues of those on a surface. The reaction was listed by rule, so the same pair may react faster in another way, and its molecules may never have been made. Each is taken as a monomer, though some, such as BH3 and many of Al's, dimerise. Formulas show which atoms are joined, and no multiple bonds.", "method": {"program": "PySCF 2.15.1, in Gaussian basis sets with density fitting. Elements beyond Kr have scalar-relativistic core potentials, and lighter ones no relativity.", "search": "The learned potential OrbMol-v2 searched each molecule's shapes, conformers and spins. It sought the path from random guesses with the bonds half made, and by drawing the free molecules together, and followed each saddle down on both sides. Isomers of one complex are taken to interconvert freely.", "structures": "The lowest few forms of each molecule and the lowest path's saddles were relaxed in ωB97X-D3(BJ), in def2-TZVP with def2-SVP on C and H. So were that path's intermediates, and the reactants' complex and the deepest one where the potential binds them by over 34 kJ/mol, in one whole spin. That functional also gave the harmonic vibrations (by finite differences), the dipoles, the Mayer bond orders and the Hirshfeld charges, whose free atoms are spherical, spin-restricted Hartree–Fock ones.", "energies": "Single points on those structures in def2-TZVPD, with no counterpoise correction. ωB97M-V is the main method, and each molecule has the spin that is lowest in it. Open shells are unrestricted, and so is a singlet saddle, pair's complex or molecule with a partly filled d shell, where ωB97X-D3(BJ) finds that lower. Those states were tested for stability only in that functional, from which the others start. The d⁰ molecules of Cr, Ru and Os were tested too, unless a doubt says otherwise, but are taken as open shells only where all four functionals prefer that by 8 kJ/mol or more, since exact exchange favours it. Other singlet molecules are restricted and untested. r²SCAN has no exact exchange, and usually puts barriers too low. Spin–orbit coupling is left out, but for the levels of free O, OH and halogen atoms, which are from separate first-order PBE0 runs in our DFT code.", "CCSD(T)": "On restricted Hartree–Fock orbitals with a frozen core, in def2-TZVPP, plus MP2's change on going to def2-QZVPP. It isn't extrapolated to a complete basis. Transition metals' outer s and p shells, and the d shells of Ga to Br and In to I, are correlated in these valence bases with no counterpoise correction, which overbinds their saddles and complexes (by up to 26 kJ/mol, or 39%, in a few tests in MP2).", "thermal_terms": "Ideal gases at 1 bar, of rigid rotors with unscaled harmonic vibrations, each in one conformer. The entropy of modes under about 100 cm⁻¹ is damped by Grimme's formula. All the methods share these terms.", "rates": "Transition-state theory from the free reactants over each saddle, with Eckart's tunnelling. That is in series with their meeting, as hard spheres 5 Å across, and with the products' parting, by detailed balance with such a meeting (or for a single product, with its falling apart at kT/h). They're forward rates, in the limit of high pressure, with any complex in a steady state. An error of 10 kJ/mol changes one eightfold at 300 °C. The shared entropies' error can be tenfold too, and isn't in the spread."}, "known_errors": ["Against measurements on small molecules, ωB97M-V missed three of our five marks. Its reaction enthalpies are off by 7 kJ/mol on average (8%) in 27 cases with no transition metal, which passed, and by 20 (24%) in 14 with one, which missed. Its 16 rates of abstraction are off threefold on average, which passed. Its 12 other rates are off twentyfold, and their changes between like cases by 106%, which missed. The worst are its only two of transition metals: Ti(NMe2)4 with NH3 is ten million times too slow, for no known reason, and Fe(CO)4 with H2, which changes spin, 20,000 times too fast. Its 20 activation energies are off by 7 kJ/mol (42%), which missed. In that order CCSD(T), which lacks that Ti case, is off by 6%, 16%, elevenfold, eightfold and 21%. Four more cases have no calculated rate. Nearly all the rates are of silanes and germanes, and none is of Mo, W, Ru, Rh or Ir, nor of an exchange between centres, a silylation, an addition to an oxo or a transfer of O.", "In 47 random cases with a rate, most of them small, a separate search from other random starts gave one over ten times higher in 1 (2%), by 300,000 times, and over ten times lower in 2.", "DFT refines only the potential's lowest saddle for a stage, unless that fails. "], "molecules": {"Ni(C2H5)Cl": {"spin": "singlet", "other_spins_over_it_kJ_mol": {"triplet": {"ωB97M-V": 4.6, "PW6B95-D3(BJ)": 9.3, "PBE0-D3(BJ)": -0.2, "r²SCAN-D4": 29.1}}, "reacting_bonds": ["Ni–Cl 2.06 Å, order 0.93"], "charges_e": ["Ni +0.14"], "dipole_D": 5.79, "symmetry_number": 1}, "Zn(C2H5)2": {"spin": "singlet", "reacting_bonds": ["Zn–C 1.96 Å, order 0.97"], "charges_e": ["Zn +0.48"], "dipole_D": 0.13, "symmetry_number": 2}, "Ni(C2H5)2": {"spin": "singlet", "reacting_bonds": ["Ni–C 1.86 Å, order 0.88"], "charges_e": ["Ni +0.07"], "dipole_D": 1.9, "symmetry_number": 2}, "Zn(C2H5)Cl": {"spin": "singlet", "reacting_bonds": ["Zn–Cl 2.11 Å, order 1.02"], "charges_e": ["Zn +0.50"], "dipole_D": 2.61, "symmetry_number": 1}}, "reaction_enthalpy_at_298_K_kJ_mol": {"ωB97M-V": -37.2, "PW6B95-D3(BJ)": -39.2, "PBE0-D3(BJ)": -39.3, "r²SCAN-D4": -51.8, "CCSD(T)": -40.1, "range": "14.6 kJ/mol, 35% of their mean size", "signs": "agree"}, "of_which_zero_point_kJ_mol": 0.5, "reaction_entropy_at_298_K_J_mol_K": -29.6, "ωB97M-V_reaction_free_energy_at_1_bar_kJ_mol": {"100 °C": -26.6, "200 °C": -24.3, "300 °C": -22.1, "400 °C": -20.0}, "paths": [{"whole_spin": "singlet", "tries": 216, "path": "The lowest that one search found. A lower one may exist.", "another_search": "Those tries were in two searches, and the other's path is 2.5 powers of ten slower at 300 °C in ωB97M-V.", "stages": [{"no_barrier": "On the potential the free reactants can fall together into an intermediate with both the old and the new bonds with no barrier. ωB97X-D3(BJ) single points at 17 places on that approach, from +4 to -117 kJ/mol over those molecules in their lowest spins, show none over 4 kJ/mol, though one between two of them wouldn't show, and that functional and basis tend to bind more than ωB97M-V does."}, {"no_barrier": "On the potential the free products can fall together into an intermediate with both the old and the new bonds with no barrier. ωB97X-D3(BJ) single points at 21 places on that approach, from +33 to -85 kJ/mol over those molecules in their lowest spins, show none over 4 kJ/mol, though one between two of them wouldn't show, and that functional and basis tend to bind more than ωB97M-V does."}], "lowest_complexes_found": [{"what": "an intermediate with both the old and the new bonds", "enthalpy_over_the_free_reactants_at_298_K_kJ_mol": {"ωB97M-V": -128.7, "PW6B95-D3(BJ)": -129.8, "PBE0-D3(BJ)": -130.4, "r²SCAN-D4": -146.8, "range": "18.1 kJ/mol, 14% of their mean size", "signs": "agree"}, "entropy_at_298_K_J_mol_K": -187.3, "parting": ["Ni–Cl 2.26 Å, order 0.51", "Zn–C 2.27 Å, order 0.36"], "forming": ["Ni–C 1.97 Å, order 0.67", "Zn–Cl 2.34 Å, order 0.57"], "other_bonds_between_the_two": ["Ni–Zn 2.40 Å, order 0.23"], "charge_on_the_first_reactants_atoms_e": -0.15}, {"what": "the reactants' complex", "enthalpy_over_the_free_reactants_at_298_K_kJ_mol": {"ωB97M-V": -68.2, "PW6B95-D3(BJ)": -63.2, "PBE0-D3(BJ)": -67.6, "r²SCAN-D4": -75.4, "range": "12.2 kJ/mol, 18% of their mean size", "signs": "agree"}, "entropy_at_298_K_J_mol_K": -179.1, "parting": ["Ni–Cl 2.13 Å, order 0.74", "Zn–C 1.99 Å, order 0.90"], "forming": ["Ni–C 3.43 Å, order 0.00", "Zn–Cl 2.56 Å, order 0.31"], "other_bonds_between_the_two": ["Ni–C 2.34 Å, order 0.24", "Ni–H 1.95 Å, order 0.13", "Ni–H 1.94 Å, order 0.13"], "charge_on_the_first_reactants_atoms_e": 0.05}]}], "rates": {"caution": "Some of these results are doubtful; see the notes after them.", "no_saddle": "The methods enter only by the reaction's free energy, so their agreement says nothing of the rate's error.", "°C": [100, 200, 300, 400], "log10_rate_constant_cm3_per_molecule_and_s": {"hard spheres": [-9.6, -9.5, -9.5, -9.4]}, "ωB97M-V_log10_chance_per_collision": [0.0, 0.0, 0.0, 0.0], "ωB97M-V_limited_at_300_°C_by": "the reactants' meeting, so this is only a ceiling, and the need to line up can make the real rate far lower", "notes_on_the_results": {"caution": ["The other search's path has a saddle, whose enthalpy in ωB97M-V is -50 kJ/mol over the free reactants, and gives a log10 rate constant of -11.9 at 300 °C. The path here may go through as narrow a pass, whose entropy its ceiling leaves out, so the real rate may be as low as that."]}}, "doubts": ["Some of these results are doubtful; see the notes after them."], "notes_on_the_results": {"doubts": ["CCSD(T) is unsure for Ni(C2H5)Cl, whose T1 diagnostic is 0.057.", "CCSD(T) is unsure for Ni(C2H5)2, whose T1 diagnostic is 0.048.", "The other search's path has a saddle, whose enthalpy in ωB97M-V is -50 kJ/mol over the free reactants, and gives a log10 rate constant of -11.9 at 300 °C. The path here may go through as narrow a pass, whose entropy its ceiling leaves out, so the real rate may be as low as that."]}, "run_times": ["search over shapes, conformers and spins, with the learned potential OrbMol-v2, 4 runs (9 to 15 atoms): 19 to 55 s each on 4 vCPUs (AMD EPYC).", "ωB97X-D3(BJ) relaxations and vibrations, and single points in four functionals, in PySCF, 3 runs (9 to 15 atoms): 303 to 1,080 s each on 8 vCPUs (AMD EPYC, Intel Xeon).", "ωB97X-D3(BJ) relaxations and vibrations, and single points in four functionals, in PySCF (9 atoms): 205 s on 4 vCPUs (AMD EPYC).", "search for a reaction's path, with the learned potential OrbMol-v2, 2 runs (24 atoms): 988 to 1,162 s each on 16 vCPUs (AMD EPYC).", "ωB97X-D3(BJ) single points along a path, in PySCF, 3 runs (24 atoms): 1,862 to 2,107 s each on 8 vCPUs (AMD EPYC, Intel Xeon).", "ωB97X-D3(BJ) saddle search and vibrations, and single points in four functionals, in PySCF (24 atoms): 2,771 s on 8 vCPUs (AMD EPYC).", "ωB97X-D3(BJ) relaxation of a complex, its vibrations, and single points in four functionals, in PySCF, 5 runs (24 atoms): 3,034 to 4,200 s each on 8 vCPUs (AMD EPYC).", "CCSD(T) in a triple-zeta basis, and MP2 in that and a quadruple-zeta one, in PySCF, 2 runs (9 atoms): 350 to 669 s each on 8 vCPUs (AMD EPYC, Intel Xeon).", "CCSD(T) in a triple-zeta basis, and MP2 in that and a quadruple-zeta one, in PySCF, 2 runs (15 atoms): 1,568 to 1,819 s each on 16 vCPUs (AMD EPYC)."]}